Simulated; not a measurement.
{"formula": "YGa4", "space_group": "P2_1/m", "property": "plasma frequency and Fermi velocity", "method": {"name": "r²SCAN", "program": "The DFT code and BoltzTraP2 26.3.1", "known_error": "In our tests on 28 metals, its plasma frequencies missed the measured ones by 13% in the median and were mostly too high, most of all in the magnets Fe and FeSn, at 1.7 and 2.6 times the measured."}, "notes": ["BoltzTraP2 interpolated the bands from 318 irreducible k-points. The sums over the Fermi surface are at 300 K, without spin–orbit coupling. The plasma frequency is Drude's, unscreened. All electrons are taken to have one mean free path λ, which isn't calculated. Correlations that make electrons heavier are left out."], "caution": "The crystal's structure or ground state is in some doubt; see the notes after the results.", "values": {"plasma_frequency_eV": 4.23, "rms_fermi_velocity_1e5_m_per_s": 7.54, "resistivity_times_mean_free_path_1e-16_ohm_m2": 22.2, "lowest_plasma_frequency_eV": 2.5, "highest_plasma_frequency_eV": 5.06, "resistivity_times_mean_free_path_along_best_axis_1e-16_ohm_m2": 15.9, "resistivity_times_mean_free_path_along_worst_axis_1e-16_ohm_m2": 55.1}, "structure": {"cell": {"a": 4.177, "b": 4.181, "c": 11.421, "beta": 100.54}, "sites": [["Y", "2e", 0.0776, 0.25, 0.1615], ["Ga", "2e", 0.3662, 0.25, 0.7364], ["Ga", "2e", 0.5059, 0.25, 0.949], ["Ga", "2e", 0.7443, 0.25, 0.3909], ["Ga", "2e", 0.7896, 0.25, 0.607]], "relaxed_in": "r²SCAN", "starting_structure": "a guess, made by putting other elements into another crystal's structure, and relaxing or resizing it with learned potentials"}, "ground_state": {"method": "r²SCAN", "program": "dft", "energy_above_hull_meV_per_atom": 2, "magnetic_order": "none"}, "notes_on_the_results": {"notes": ["The plasma frequency is 5.06 eV along b, 4.66 at 2° from a and 2.50 at 2° from the normal to the ab plane, with a root mean square of 4.23. On their own k-mesh, these sums have 0.24 states per eV and atom at the Fermi level.", "The resistivity times λ is 15.9 × 10⁻¹⁶ Ω m² along b, 18.4 along a and 55.1 normal to the ab plane, with a harmonic mean of 22.2.", "The remaining notes are on the crystal's structure and ground state.", "Learned potentials relaxed some other structures of this formula and put them higher, and DFT didn't calculate them, so one may still be lower."]}, "run_times": {"this_property": ["r²SCAN single point with band energies, 3 runs (10 atoms, 240 k-points): from 13 s (bands at 112 k-points) to 25 s (bands at 320 k-points) on 16 vCPUs (Intel Xeon), summing to 63 s.", "BoltzTraP2, band interpolation and Boltzmann transport, 2 runs (10 atoms, 4 bands): 4 s (112 irreducible k-points) and 5 s (318 irreducible k-points) on 4 vCPUs (AMD EPYC).", "Together these used 17 vCPU-minutes."]}}